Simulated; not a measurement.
{"material": "amorphous Si₅₇Ta₄₃ oxide", "family": "silicate, aluminate and oxynitride glasses", "design": {"Al": 0, "Mg": 0, "Sr": 0, "La": 0, "Y": 0, "Sc": 0, "Ta": 43, "Ti": 0, "nitrogen": 0}, "nominal_atomic_percent": {"Si": 17.73, "Ta": 13.38, "O": 68.9}, "method": "One small cell of this glass, which a learned potential quenched from the melt. r²SCAN in the DFT code relaxed the atoms without spin, in a cell whose volume the potential had set, and HSE06 was run on the result. A gap lies between a cell's highest filled and lowest empty levels at Γ, so tail and defect states count. The formation energy is from the elements' crystals and O₂ and N₂ molecules, with no correction. The quench is many orders of magnitude faster than any real melt's, and the glass has no hydrogen or pores, so a deposited film may be denser or lighter. This composition may crystallise or unmix when it is really melted.", "check_against_measurements": "None of these values has been checked against measurements.", "atoms_in_the_cell": {"O": 53, "Si": 14, "Ta": 10}, "shows_crystalline_order": false, "formation_energy_ev_per_atom": -2.904, "r2scan_gap_ev": 3.905, "hse06_gap_ev": 4.989, "relaxation": {"converged": true, "steps": 11, "energy_change_ev": -0.323, "largest_force_left_ev_per_angstrom": 0.05}, "structure_from_the_learned_potential": {"cubic_cell_side_angstrom": 10.713, "positions_angstrom": {"O": [[8.359, 9.252, 5.571], [6.35, 0.382, 8.671], [0.598, 5.239, 10.014], [10.697, 10.307, 5.169], [5.872, 10.626, 2.021], [1.01, 1.174, 2.69], [4.702, 2.411, 8.585], [0.058, 3.084, 0.748], [7.692, 5.019, 7.194], [5.023, 2.673, 1.232], [0.881, 7.995, 5.798], [3.416, 3.944, 10.223], [6.703, 2.229, 3.733], [2.29, 7.099, 1.553], [3.776, 0.008, 9.387], [0.371, 5.049, 5.216], [8.402, 9.266, 10.174], [0.106, 8.447, 1.031], [6.673, 5.728, 2.468], [9.15, 2.222, 2.694], [2.378, 9.457, 0.536], [3.802, 4.939, 1.885], [8.86, 1.315, 10.332], [0.695, 0.574, 10.497], [6.683, 7.861, 4.144], [8.438, 4.324, 0.551], [5.959, 7.46, 6.979], [8.777, 6.648, 5.284], [9.044, 8.206, 3.191], [8.64, 1.16, 5.148], [1.79, 0.515, 7.768], [2.381, 3.737, 7.915], [6.955, 7.884, 1.413], [2.565, 9.865, 5.494], [1.811, 3.461, 3.604], [2.061, 1.618, 5.349], [1.462, 8.972, 3.249], [2.083, 6.443, 7.656], [7.074, 6.66, 9.595], [10.38, 6.54, 7.58], [9.292, 10.456, 1.743], [9.15, 0.056, 7.499], [4.57, 7.309, 2.774], [0.229, 5.249, 2.571], [2.468, 5.951, 3.863], [3.584, 1.449, 3.311], [4.759, 4.952, 8.089], [9.154, 6.633, 0.744], [10.215, 3.963, 7.462], [8.628, 3.727, 4.842], [4.244, 0.598, 6.844], [5.745, 4.856, 0.071], [1.116, 8.75, 8.512]], "Si": [[0.939, 7.581, 7.364], [3.302, 6.333, 2.528], [1.208, 9.268, 4.837], [3.83, 3.753, 8.656], [2.059, 1.887, 3.734], [8.312, 2.318, 4.063], [4.779, 0.806, 8.384], [1.206, 4.92, 3.86], [6.169, 7.271, 2.758], [9.241, 10.567, 5.851], [2.663, 0.51, 6.39], [1.594, 8.563, 1.646], [4.48, 4.103, 0.706], [8.237, 7.995, 4.582]], "Ta": [[6.314, 6.062, 7.948], [10.261, 4.883, 0.849], [0.927, 4.972, 8.182], [1.881, 10.258, 9.505], [10.3, 1.328, 1.358], [9.297, 5.001, 6.052], [8.966, 8.645, 1.311], [8.187, 0.105, 9.167], [5.346, 1.461, 2.63], [7.296, 5.835, 0.62]]}}, "structure_relaxed_by_dft": {"cubic_cell_side_angstrom": 10.713, "positions_angstrom": {"O": [[8.311, 9.283, 5.555], [6.277, 0.346, 8.601], [0.536, 5.25, 10.004], [10.695, 10.253, 5.115], [5.855, 10.691, 2.131], [1.135, 1.133, 2.719], [4.672, 2.413, 8.623], [0.022, 3.086, 0.742], [7.664, 5.111, 7.08], [5.03, 2.628, 1.168], [0.943, 7.99, 5.828], [3.403, 3.983, 10.242], [6.808, 2.283, 3.709], [2.266, 7.017, 1.521], [3.724, 0.026, 9.392], [0.413, 5.059, 5.251], [8.394, 9.271, 10.147], [0.11, 8.447, 1.039], [6.622, 5.724, 2.463], [9.301, 2.178, 2.782], [2.394, 9.387, 0.531], [3.834, 4.896, 1.917], [8.733, 1.322, 10.13], [0.719, 0.575, 10.527], [6.649, 7.871, 4.129], [8.444, 4.319, 0.691], [5.961, 7.459, 7.107], [8.81, 6.693, 5.146], [8.988, 8.363, 3.144], [8.683, 1.183, 5.192], [1.744, 0.399, 7.753], [2.331, 3.687, 7.971], [6.966, 7.869, 1.408], [2.573, 9.908, 5.416], [1.801, 3.463, 3.587], [1.998, 1.659, 5.407], [1.479, 8.892, 3.242], [2.046, 6.395, 7.714], [7.14, 6.622, 9.598], [10.352, 6.502, 7.509], [9.301, 10.525, 1.586], [9.218, 0.004, 7.478], [4.542, 7.33, 2.727], [0.223, 5.246, 2.595], [2.487, 5.951, 3.863], [3.653, 1.505, 3.45], [4.69, 4.958, 8.069], [9.167, 6.64, 0.761], [10.161, 3.995, 7.461], [8.7, 3.762, 4.843], [4.176, 0.639, 6.846], [5.76, 4.853, 0.061], [1.095, 8.691, 8.552]], "Si": [[0.93, 7.544, 7.383], [3.315, 6.3, 2.516], [1.23, 9.233, 4.823], [3.8, 3.762, 8.676], [2.125, 1.911, 3.806], [8.388, 2.339, 4.106], [4.731, 0.818, 8.374], [1.218, 4.933, 3.884], [6.151, 7.266, 2.741], [9.269, 10.549, 5.847], [2.612, 0.5, 6.387], [1.61, 8.501, 1.635], [4.504, 4.085, 0.7], [8.206, 8.053, 4.535]], "Ta": [[6.292, 6.024, 8.005], [10.254, 4.908, 0.877], [0.893, 4.922, 8.189], [1.874, 10.219, 9.519], [10.441, 1.333, 1.441], [9.288, 5.09, 6.047], [8.973, 8.679, 1.256], [8.124, 0.059, 9.067], [5.384, 1.55, 2.676], [7.304, 5.851, 0.637]]}}, "run_times": ["a learned potential's quench at 7 K/ps in LAMMPS, 4 melts to a run, 4 runs (402 atoms): 2,607 to 3,327 s each on 4 vCPUs (AMD EPYC, Intel Xeon).", "a learned potential's quench of 6 small cells in LAMMPS (77 atoms): 157 s on 4 vCPUs (AMD EPYC).", "r²SCAN relaxation, 6 runs (77 to 84 atoms): 53 to 91 s each on 16 vCPUs (Intel Xeon).", "r²SCAN single point, 6 runs (77 to 84 atoms): 7 to 12 s each on 16 vCPUs (Intel Xeon).", "HSE06 single point, 6 runs (77 to 84 atoms): 22 to 38 s each on 16 vCPUs (Intel Xeon)."]}